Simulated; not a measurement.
{"subject": "Diffusion of O as an interstitial along the coincidence interface of RuAl(110) with O-terminated α-quartz SiO2(0001)", "series": ["Interstitials diffusing along the coincidence interface of RuAl(110) with O-terminated α-quartz SiO2(0001), in which the moving element changes", "Diffusion of O as an interstitial along interfaces of RuAl (CsCl type), in which the liner or cap changes"], "method": "Plane-wave PAW r²SCAN, at a cutoff of 540 eV, with no spin–orbit coupling, zero-point energy, tunnelling or entropy. The periodic cell has 234 sites and one defect, 8.4 Å from its images. Its size is fixed, as are the atoms at its second interface, 13.8 Å away through the RuAl and 10.7 Å on the other side. The perfect crystal's cell has 128 sites, and meshes that are about as dense. A learned potential proposed the defect's forms and the hops between them, some of several atoms at once, from 4.5 Å into the RuAl, where heights are negative, to 1.0 Å beyond the interface. The guest wasn't tried on the sites of the SiO2 or inside that, where it may lie lower. An optimiser of ours then relaxed on r²SCAN's forces the forms that might be lowest, and the forms and saddles of the lowest routes, aiming at 0.03 eV/Å, on 3 k-points and with a Gaussian smearing of 0.25 eV. Those runs had no spin. Hops in which atoms pass from site to site in a ring round the cell, or that take an antisite about half its width from the rest of the defect, were left out. Each relaxed hop was traced from end to end, in steps that move no atom by more than about 1 Å, so a short one may have no points but its ends and its top. No frequencies were calculated. Each energy is a single point on 19 k-points, with a search for lower electronic states, extrapolated from a smearing of 0.15 eV. There the program solves a few k-points and interpolates to the rest, and the search's trials take a coarser mesh. The other methods are such single points on r²SCAN's deciding structures, on 19 k-points, scaled to their own volume of RuAl: PBEsol (510 eV, lengths × 0.9975) and RPBE (510 eV, lengths × 1.0131). Lengths, charges and moments are r²SCAN's. A route is a chain of hops that carries O on without end, at least partly along the named direction, and its migration barrier is its highest point over that defect's lowest form. Each migration barrier counts from the lowest state in its own cell, so where the interface binds the mover it can have a higher one than the crystal and still carry more.", "known_errors": "In random cases without a gap, a second search, twice as hard and on another potential, changed the easiest direction's value by 0.03 eV on average (2% of the mean value), and by over 0.1 eV in 4 of 32, and the other direction's by 0.02 eV on average (1% of the mean value), and by over 0.1 eV in 3 of 32. In tests, mostly of metals' grain boundaries, a new search in a cell of about twice the area changed the easiest direction's value by 0.15 eV on average (8% of the mean value), and by over 0.1 eV in 7 of 12, and the other direction's by 0.13 eV on average (6% of the mean value), and by over 0.1 eV in 3 of 11. One ordered boundary or interface at 0 K isn't a real one, which is more disordered and has many routes.", "lab_check": "This sort missed its lab check, of activation energies along wires' interfaces. Differences between liners or caps were off by 0.39 eV, or 128% of their measured size. Real liners and caps are often amorphous, and ours are crystals.", "clean_interface": {"method": "r²SCAN", "surface_cells_of_wire_and_partner": [10, 6], "angle_between_their_shortest_lattice_vectors_deg": 0.0, "wire_strain_percent": 0, "partner_principal_strains_percent": [1.1, -1.0], "wire_thickness_A": 13.8, "partner_thickness_A": 10.7, "wire_atoms_in_a_full_layer": 20, "wire_atoms_added_at_the_interface": 12, "wires_outer_layers": [{"atoms": 12, "spacing_from_the_partners_first_layer_A": 1.12}], "pairs_across_the_interface": {"Al-O": {"shortest_A": 1.73, "within_2.24_A": {"pairs_per_nm2": 15.1, "mean_A": 1.89}}, "Al-Si": {"shortest_A": 2.64, "within_2.78_A": {"pairs_per_nm2": 0.8, "mean_A": 2.64}}, "Ru-O": {"shortest_A": 2.17, "within_2.54_A": {"pairs_per_nm2": 1.6, "mean_A": 2.18}}, "Ru-Si": {"shortest_A": 3.04, "within_3.08_A": {"pairs_per_nm2": 0.8, "mean_A": 3.04}}}, "work_of_separation_J_m2": 6.27, "parted_face": "The faces keep the interface's own arrangement or number of atoms, so they aren't both perfect.", "work_of_adhesion_against_a_perfect_face_J_m2": 5.44, "work_of_parting_one_layer_within_the_wire_J_m2": 3.55, "bonds_that_the_partners_bare_face_formed_A": {"O-O": [1.61, 1.61, 1.61, 1.61, 1.61, 1.62]}, "partner": "Every layer of it has distorted, by 0.17 to 1.03 Å.", "doubts": ["Some of these results are doubtful; see the notes after them."], "found_by": "learned potentials' searches over translations and the number of the wire's formula units, with the lowest forms relaxed in r²SCAN. The orientation and termination were chosen, and the interface was kept sharp.", "antisites": "The clean interface already has Ru on sites of the crystal's Al (2.4 to 2.6 Å from the plane). Sites here are named by their atoms in the clean cell. So a guest or vacancy in such an atom's place is really on the other sublattice, and its binding includes that antisite's removal, while the other element in its place restores the crystal's order.", "notes_on_the_results": {"doubts": ["It has an electronic state 0.10 eV a cell below the one in which it was relaxed."]}}, "doubts": ["Some of these results are doubtful; see the notes after them."], "in_the_perfect_crystal": [{"defect": "O as an interstitial", "searched": {"PET-MAD": {"starts": 19, "forms": 1, "paths": 5}, "r²SCAN": {"forms": 1, "paths": 1}}, "forms": [{"form": "A", "O": {"neighbours_A": {"Al": [1.81, 1.81], "Ru": [2.15, 2.15, 2.15, 2.16]}, "next_atom_beyond_those_A": 3.37, "Voronoi_volume_A3": 8.4, "Bader_charge_e": -1.45}, "over_the_lowest_form_eV": {"r²SCAN": 0.0}}], "main_hops": [{"hop": 1, "between_forms": ["A", "A"], "atoms_that_move_A": [["O", 2.11]], "O_at_the_top": {"neighbours_A": {"Al": [1.81, 2.12, 2.14], "Ru": [2.0, 2.0]}, "next_atom_beyond_those_A": 2.66, "Voronoi_volume_A3": 9.1, "Bader_charge_e": -1.52, "moment_muB": 0.0}, "top_over_its_two_ends_eV": {"r²SCAN": [1.6, 1.6]}, "top_over_the_lowest_form_eV": {"r²SCAN": 1.6}}], "lowest_route_in_any_direction": {"hops_in_a_repeat": 2, "repeat_A": 2.98, "highest_hop": 1, "migration_barrier_eV": {"r²SCAN": 1.6, "PBEsol": 1.38, "RPBE": 1.26}}}], "at_the_interface": [{"defect": "O as an interstitial", "searched": {"PET-MAD": {"starts": 224, "forms": 92, "paths": 404}, "r²SCAN": {"forms": 20, "paths": 21, "further_tops_looked_at": 28}}, "forms": [{"form": "A", "O": {"height_A": 0.17, "neighbours_A": {"Al": [1.8, 1.8], "Ru": [2.12]}, "next_atom_beyond_those_A": 2.77, "Voronoi_volume_A3": 12.9, "Bader_charge_e": -1.56, "moment_muB": -0.0}, "over_the_lowest_form_eV": {"r²SCAN": 0.0}}, {"form": "B", "O": {"height_A": -0.46, "neighbours_A": {"Al": [1.72, 1.77]}, "next_atom_beyond_those_A": 2.2, "Voronoi_volume_A3": 13.8, "Bader_charge_e": -1.56, "moment_muB": 0.0}, "atoms_between_sites": ["Al", "O"], "over_the_lowest_form_eV": {"r²SCAN": 0.37}}, {"form": "C", "O": {"height_A": -1.1, "neighbours_A": {"Al": [1.83, 1.83, 2.0], "Ru": [2.17]}, "next_atom_beyond_those_A": 2.38, "Voronoi_volume_A3": 10.6, "Bader_charge_e": -1.69, "moment_muB": -0.0}, "over_the_lowest_form_eV": {"r²SCAN": 0.79}}, {"form": "D", "O": {"height_A": -1.43, "neighbours_A": {"Al": [1.77, 1.84], "Ru": [2.15, 2.15]}, "next_atom_beyond_those_A": 2.68, "Voronoi_volume_A3": 13.3, "Bader_charge_e": -1.53, "moment_muB": 0.0}, "atoms_between_sites": ["Al", "O"], "host_atoms_well_off_their_sites": 1, "over_the_lowest_form_eV": {"r²SCAN": 1.24}}, {"form": "E", "O": {"height_A": -0.03, "neighbours_A": {"Al": [1.83, 1.9], "Ru": [2.07]}, "next_atom_beyond_those_A": 2.54, "Voronoi_volume_A3": 13.0, "Bader_charge_e": -1.47, "moment_muB": 0.01}, "over_the_lowest_form_eV": {"r²SCAN": 1.26}}, {"form": "F", "O": {"height_A": -0.89, "neighbours_A": {"Al": [1.88, 1.89, 1.92]}, "next_atom_beyond_those_A": 2.23, "Voronoi_volume_A3": 12.5, "Bader_charge_e": -1.6, "moment_muB": -0.0}, "over_the_lowest_form_eV": {"r²SCAN": 1.62}}, {"form": "G", "O": {"height_A": -1.66, "neighbours_A": {"Al": [1.86, 1.87, 1.9]}, "next_atom_beyond_those_A": 2.28, "Voronoi_volume_A3": 10.7, "Bader_charge_e": -1.63, "moment_muB": 0.0}, "over_the_lowest_form_eV": {"r²SCAN": 1.72}}, {"form": "H", "O": {"height_A": -1.25, "neighbours_A": {"Al": [1.86, 1.95], "Ru": [2.12, 2.17]}, "next_atom_beyond_those_A": 2.74, "Voronoi_volume_A3": 12.9, "Bader_charge_e": -1.42, "moment_muB": -0.01}, "over_the_lowest_form_eV": {"r²SCAN": 1.76}}, {"form": "I", "O": {"height_A": -1.64, "neighbours_A": {"Al": [1.72, 1.74], "Ru": [2.07, 2.16]}, "next_atom_beyond_those_A": 2.6, "Voronoi_volume_A3": 10.7, "Bader_charge_e": -1.54, "moment_muB": -0.0}, "over_the_lowest_form_eV": {"r²SCAN": 2.29}}], "main_hops": [{"hop": 1, "between_forms": ["H", "F"], "atoms_that_move_A": [["O", 0.8]], "O_at_the_top": {"height_A": -1.11, "neighbours_A": {"Al": [1.86, 1.92]}, "next_atom_beyond_those_A": 2.14, "Voronoi_volume_A3": 12.8, "Bader_charge_e": -1.51, "moment_muB": -0.01}, "top_over_its_two_ends_eV": {"r²SCAN": [0.08, 0.21]}, "top_over_the_lowest_form_eV": {"r²SCAN": 1.84}}, {"hop": 2, "between_forms": ["G", "F"], "atoms_that_move_A": [["O", 3.17]], "O_at_the_top": {"height_A": -1.22, "neighbours_A": {"Al": [1.82, 1.89, 1.89], "Ru": [2.1]}, "next_atom_beyond_those_A": 2.37, "Voronoi_volume_A3": 10.6, "Bader_charge_e": -1.67, "moment_muB": 0.0}, "top_over_its_two_ends_eV": {"r²SCAN": [0.44, 0.54]}, "top_over_the_lowest_form_eV": {"r²SCAN": 2.17}}, {"hop": 3, "between_forms": ["B", "G"], "atoms_that_move_A": [["O", 2.46]], "O_at_the_top": {"height_A": -1.09, "neighbours_A": {"Al": [1.86, 1.94]}, "next_atom_beyond_those_A": 2.15, "Voronoi_volume_A3": 12.0, "Bader_charge_e": -1.59, "moment_muB": 0.0}, "top_over_its_two_ends_eV": {"r²SCAN": [1.81, 0.45]}, "top_over_the_lowest_form_eV": {"r²SCAN": 2.18}}, {"hop": 4, "between_forms": ["B", "H"], "atoms_that_move_A": [["O", 3.02], ["O", 0.91], ["Al", 0.82]], "O_at_the_top": {"height_A": -1.36, "neighbours_A": {"Al": [1.91, 2.36], "Ru": [2.08, 2.14]}, "next_atom_beyond_those_A": 2.76, "Voronoi_volume_A3": 13.1, "Bader_charge_e": -1.28, "moment_muB": -0.0}, "top_over_its_two_ends_eV": {"r²SCAN": [1.88, 0.49]}, "top_over_the_lowest_form_eV": {"r²SCAN": 2.25}}, {"hop": 5, "between_forms": ["E", "A"], "atoms_that_move_A": [["O", 2.94]], "O_at_the_top": {"height_A": -0.54, "neighbours_A": {"Al": [1.76]}, "next_atom_beyond_those_A": 2.13, "Voronoi_volume_A3": 12.5, "Bader_charge_e": -1.38, "moment_muB": 0.03}, "top_over_its_two_ends_eV": {"r²SCAN": [1.15, 2.41]}, "top_over_the_lowest_form_eV": {"r²SCAN": 2.41}}, {"hop": 6, "between_forms": ["C", "I"], "atoms_that_move_A": [["O", 1.75]], "O_at_the_top": {"height_A": -1.58, "neighbours_A": {"Al": [1.72, 1.75], "Ru": [2.09]}, "next_atom_beyond_those_A": 2.56, "Voronoi_volume_A3": 10.9, "Bader_charge_e": -1.56, "moment_muB": -0.0}, "top_over_its_two_ends_eV": {"r²SCAN": [1.64, 0.14]}, "top_over_the_lowest_form_eV": {"r²SCAN": 2.43}}, {"hop": 7, "between_forms": ["D", "I"], "atoms_that_move_A": [["Al", 1.79]], "Al_at_the_top": {"height_A": 0.24, "neighbours_A": {"O": [1.72, 1.77, 1.8]}, "next_atom_beyond_those_A": 2.25, "Voronoi_volume_A3": 11.2, "Bader_charge_e": 2.5, "moment_muB": -0.0}, "top_over_its_two_ends_eV": {"r²SCAN": [1.21, 0.15]}, "top_over_the_lowest_form_eV": {"r²SCAN": 2.45}}], "lowest_route_along_[001]": {"hops_in_a_repeat": 19, "repeat_A": {"[001]": 14.91, "[1-10]": 25.31}, "highest_hop": 7, "migration_barrier_eV": {"r²SCAN": 2.45, "PBEsol": 2.35, "RPBE": 2.43}}, "lowest_route_along_[1-10]": {"hops_in_a_repeat": 4, "repeat_A": {"[001]": 0.0, "[1-10]": 8.44}, "highest_hop": 4, "migration_barrier_eV": {"r²SCAN": 2.25, "PBEsol": 2.03, "RPBE": 2.04}}}], "result": {"in the perfect crystal": {"migration_barrier_eV": {"r²SCAN": 1.6, "PBEsol": 1.38, "RPBE": 1.26}}, "along [001]": {"migration_barrier_eV": {"r²SCAN": 2.45, "PBEsol": 2.35, "RPBE": 2.43}}, "along [1-10]": {"migration_barrier_eV": {"r²SCAN": 2.25, "PBEsol": 2.03, "RPBE": 2.04}}, "segregation_energy_eV_negative_if_bound": {"r²SCAN": -3.16, "PBEsol": -3.15, "RPBE": -3.16}, "easiest_top_over_the_lowest_state_in_the_perfect_crystal_eV": {"r²SCAN": -0.91, "PBEsol": -1.13, "RPBE": -1.12}, "easiest_direction_less_the_perfect_crystal_eV": {"r²SCAN": 0.66, "PBEsol": 0.65, "RPBE": 0.78}, "agreement": "The methods agree on the sign. In r²SCAN, PBEsol and RPBE the migration barrier is higher along the interface. They span 0.13 eV, or 17% of the largest.", "with_the_segregation_energy_counted": {"about": "That difference plus the segregation energy is the change in the activation energy of the flux that this defect carries, while it's dilute and in equilibrium with the perfect crystal. A strongly bound one soon fills its sites, and then gains less. Another defect may carry more.", "easiest_direction_less_the_perfect_crystal_eV": {"r²SCAN": -2.5, "PBEsol": -2.5, "RPBE": -2.37}, "agreement": "The methods agree on the sign. In r²SCAN, PBEsol and RPBE that flux has a lower activation energy along the interface. They span 0.13 eV, or 5% of the largest."}, "log10_rates": {"about": "The common logarithm of (kT/h) exp(−E/kT), per second, with that migration barrier as E. The prefactor is assumed, and entropies and correlation are left out, so it may be off by a few powers of ten. It's for a defect that is already there.", "at_100_C": {"easiest direction": {"r²SCAN": -17.5, "PBEsol": -14.5, "RPBE": -14.7, "spread": 3.0}, "perfect crystal": {"r²SCAN": -8.7, "PBEsol": -5.7, "RPBE": -4.1, "spread": 4.6}}, "at_400_C": {"easiest direction": {"r²SCAN": -3.7, "PBEsol": -2.1, "RPBE": -2.1, "spread": 1.6}, "perfect crystal": {"r²SCAN": 1.2, "PBEsol": 2.8, "RPBE": 3.7, "spread": 2.5}}}}, "structures": {"of": "O as an interstitial, at the interface, relaxed in r²SCAN", "cell_A": [[0.0, 8.4365, 0.0], [-14.9137, 0.0, 0.0], [-0.4803, -0.4658, 24.4985]], "interface_at_z_A": 12.25, "symbols": "Ru Al Ru Al Ru Al Ru Al Ru Al Ru Al Ru Al Ru Al Ru Al Ru Al Si Si Si Si Si Si O O O O O O O O O O O O Ru Al Ru Al Ru Al Ru Al Ru Al Ru Al Ru Al Ru Al Ru Al Ru Al Ru Al Ru Al Ru Al Ru Al Ru Al Ru Al Ru Al Ru Al Ru Al Ru Al Ru Al Ru Al Ru Al Ru Al Ru Al Ru Al Ru Al Ru Al Ru Al Ru Al Ru Al Ru Al Ru Al Ru Al Ru Al Ru Al Ru Al Ru Al Ru Al Ru Al Ru Al Ru Al Ru Al Ru Al Ru Al Ru Al Ru Al Ru Al Ru Al Ru Al O O O O O O O O O O O O Si Si Si Si Si Si O O O O O O O O O O O O Si Si Si Si Si Si O O O O O O O O O O O O Si Si Si Si Si Si O O O O O O O O O O O O Si Si Si Si Si Si O O O O O O O O O O O O Ru Ru Ru Al Al Al Al Al Ru Ru Al Ru O", "lowest_form_A": [[2.06, -0.82, 23.58], [3.82, -7.45, 23.64], [2.19, -5.2, 23.88], [3.66, -2.78, 23.63], [5.43, -0.89, 23.56], [6.61, -6.88, 23.72], [4.87, -5.05, 23.5], [6.68, -3.21, 23.64], [8.08, -0.75, 23.67], [9.74, -7.26, 23.38], [8.36, -5.07, 23.51], [9.58, -2.79, 23.76], [11.22, -0.86, 23.61], [12.68, -7.21, 23.81], [11.17, -5.09, 23.8], [12.56, -3.02, 23.34], [14.09, -0.95, 23.8], [0.52, -7.18, 23.4], [14.11, -5.05, 23.71], [0.78, -3.08, 23.68], [0.29, -2.57, 21.15], [5.18, -2.75, 21.06], [10.23, -2.83, 21.06], [2.67, -6.99, 21.08], [7.71, -7.05, 21.05], [12.63, -6.87, 21.21], [1.59, -2.43, 22.08], [6.38, -2.33, 22.07], [11.56, -2.48, 21.91], [3.97, -6.7, 22.0], [8.97, -6.5, 21.9], [13.91, -6.81, 22.22], [4.13, -3.53, 22.04], [9.16, -3.43, 22.13], [14.15, -3.05, 22.34], [6.81, -7.83, 22.19], [11.47, -7.27, 22.32], [1.57, -7.72, 22.04], [2.66, -6.61, 1.05], [4.27, -4.55, 1.31], [2.69, -2.5, 1.18], [4.17, -0.38, 1.16], [5.65, -6.7, 1.18], [7.14, -4.59, 1.16], [5.67, -2.47, 1.14], [7.13, -0.36, 1.25], [8.67, -6.71, 1.1], [10.07, -4.56, 1.24], [8.61, -2.46, 1.18], [10.15, -0.37, 1.2], [11.57, -6.67, 1.18], [13.17, -4.61, 1.29], [11.67, -2.52, 1.11], [13.05, -0.32, 1.27], [14.67, -6.73, 1.2], [1.09, -4.53, 1.32], [14.57, -2.42, 1.14], [1.26, -0.37, 1.26], [2.67, -4.57, 3.34], [4.18, -2.48, 3.31], [2.7, -0.36, 3.31], [4.15, -6.68, 3.31], [5.68, -4.59, 3.34], [7.12, -2.45, 3.3], [5.64, -0.35, 3.3], [7.17, -6.7, 3.28], [8.62, -4.56, 3.28], [10.16, -2.47, 3.27], [8.65, -0.37, 3.31], [10.1, -6.68, 3.3], [11.62, -4.58, 3.3], [13.11, -2.46, 3.31], [11.6, -0.35, 3.31], [13.12, -6.69, 3.3], [14.6, -4.58, 3.37], [1.18, -2.46, 3.32], [14.61, -0.36, 3.3], [1.22, -6.69, 3.32], [2.67, -2.44, 5.46], [4.2, -0.35, 5.41], [2.67, -6.71, 5.47], [4.12, -4.57, 5.41], [5.65, -2.48, 5.45], [7.12, -0.34, 5.41], [5.66, -6.65, 5.45], [7.2, -4.56, 5.4], [8.65, -2.45, 5.39], [10.14, -0.34, 5.42], [8.64, -6.67, 5.42], [10.13, -4.56, 5.37], [11.63, -2.45, 5.41], [13.12, -0.34, 5.38], [11.62, -6.68, 5.4], [13.08, -4.57, 5.43], [14.6, -2.46, 5.44], [1.15, -0.36, 5.4], [14.61, -6.68, 5.42], [1.22, -4.57, 5.46], [2.63, -0.35, 7.54], [4.15, -6.67, 7.55], [2.74, -4.59, 7.69], [4.15, -2.46, 7.53], [5.57, -0.32, 7.64], [7.18, -6.69, 7.52], [5.68, -4.56, 7.53], [7.18, -2.41, 7.45], [8.63, -0.32, 7.5], [10.16, -6.67, 7.54], [8.64, -4.57, 7.53], [10.14, -2.42, 7.49], [11.69, -0.34, 7.5], [13.1, -6.65, 7.47], [11.56, -4.54, 7.5], [13.1, -2.45, 7.57], [14.63, -0.34, 7.58], [1.17, -6.65, 7.55], [14.6, -4.56, 7.51], [1.15, -2.49, 7.54], [2.61, -6.62, 9.82], [4.4, -6.61, 11.98], [2.62, -2.57, 9.7], [4.15, -2.68, 11.7], [5.69, -6.74, 9.64], [7.24, -5.92, 11.58], [5.72, -2.34, 9.52], [9.97, -1.76, 11.59], [8.68, -6.61, 9.72], [10.14, -4.56, 9.68], [7.06, -4.46, 9.58], [10.19, -0.23, 9.43], [11.76, -6.63, 9.76], [13.06, -4.46, 9.46], [11.52, -2.4, 9.77], [13.11, -0.4, 9.68], [14.53, -6.7, 9.67], [0.98, -4.57, 9.61], [14.61, -2.45, 9.79], [7.38, -0.3, 9.67], [1.38, -3.82, 12.85], [7.52, -4.33, 12.74], [12.64, -4.48, 12.66], [4.45, -8.08, 13.05], [10.13, -8.54, 12.62], [0.46, -0.45, 12.8], [3.0, -1.84, 12.94], [8.57, -1.9, 12.95], [13.13, -1.83, 13.16], [5.92, -6.07, 12.93], [10.4, -5.86, 13.1], [-0.0, -6.08, 12.98], [3.68, -0.74, 13.95], [9.13, -0.63, 13.82], [14.12, -0.79, 13.84], [6.52, -4.9, 13.9], [11.45, -4.88, 13.76], [0.86, -4.97, 13.87], [-0.05, -4.14, 14.92], [5.38, -3.97, 14.54], [10.72, -3.55, 14.33], [2.55, -8.36, 14.78], [8.05, -7.99, 14.35], [13.25, -7.94, 14.34], [4.67, -1.46, 15.01], [9.95, -1.18, 15.1], [-0.09, -1.45, 15.14], [7.43, -5.52, 15.08], [12.22, -5.59, 14.99], [2.01, -5.77, 14.73], [0.28, -2.85, 15.84], [5.28, -2.8, 15.67], [10.45, -2.62, 15.64], [2.59, -6.99, 15.64], [7.84, -6.98, 15.62], [12.84, -6.96, 15.57], [1.85, -2.8, 16.21], [6.78, -2.57, 16.24], [11.84, -2.42, 16.42], [4.12, -6.71, 16.13], [9.22, -6.83, 16.42], [14.17, -6.59, 16.38], [4.32, -3.29, 16.87], [9.31, -3.24, 16.61], [14.34, -3.0, 17.18], [6.63, -7.5, 16.56], [11.76, -7.6, 16.59], [1.7, -7.24, 16.96], [2.84, -3.04, 17.46], [7.88, -3.03, 17.35], [12.8, -2.9, 17.63], [5.21, -7.15, 17.26], [10.4, -7.32, 17.41], [0.22, -7.06, 17.57], [2.33, -4.34, 18.28], [7.44, -4.4, 18.09], [12.34, -4.35, 18.14], [4.77, -8.5, 18.04], [9.97, -8.7, 18.11], [14.58, -8.44, 18.19], [2.82, -1.76, 18.45], [7.95, -1.87, 18.47], [12.73, -1.82, 18.83], [5.35, -5.93, 18.31], [10.58, -6.21, 18.57], [0.26, -5.94, 18.73], [3.8, -0.69, 19.17], [8.91, -0.8, 19.21], [13.7, -0.64, 19.38], [6.34, -4.96, 19.15], [11.38, -4.99, 19.25], [1.28, -4.88, 19.38], [0.4, -3.67, 19.99], [5.56, -3.72, 19.82], [10.38, -3.87, 19.82], [2.93, -7.92, 19.79], [8.04, -8.03, 19.81], [12.75, -7.98, 20.06], [4.61, -1.4, 20.36], [9.7, -1.45, 20.43], [-0.21, -1.19, 20.51], [6.99, -5.78, 20.37], [12.29, -5.47, 20.51], [2.09, -5.57, 20.58], [8.64, -2.44, 9.61], [3.86, -0.34, 9.74], [1.28, -0.4, 9.68], [13.44, -5.86, 11.73], [10.2, -6.9, 11.71], [0.85, -7.35, 11.78], [12.92, -2.79, 11.74], [7.36, -2.75, 11.83], [2.68, -4.86, 11.47], [5.54, -0.42, 11.33], [1.35, -2.16, 11.94], [4.52, -4.57, 9.79], [5.74, -2.23, 12.42]], "top_of_the_easiest_route_A": [[2.06, -0.82, 23.58], [3.82, -7.45, 23.64], [2.19, -5.2, 23.88], [3.66, -2.78, 23.63], [5.43, -0.89, 23.56], [6.61, -6.88, 23.72], [4.87, -5.05, 23.5], [6.68, -3.21, 23.64], [8.08, -0.75, 23.67], [9.74, -7.26, 23.38], [8.36, -5.07, 23.51], [9.58, -2.79, 23.76], [11.22, -0.86, 23.61], [12.68, -7.21, 23.81], [11.17, -5.09, 23.8], [12.56, -3.02, 23.34], [14.09, -0.95, 23.8], [0.52, -7.18, 23.4], [14.11, -5.05, 23.71], [0.78, -3.08, 23.68], [0.29, -2.57, 21.15], [5.18, -2.75, 21.06], [10.23, -2.83, 21.06], [2.67, -6.99, 21.08], [7.71, -7.05, 21.05], [12.63, -6.87, 21.21], [1.59, -2.43, 22.08], [6.38, -2.33, 22.07], [11.56, -2.48, 21.91], [3.97, -6.7, 22.0], [8.97, -6.5, 21.9], [13.91, -6.81, 22.22], [4.13, -3.53, 22.04], [9.16, -3.43, 22.13], [14.15, -3.05, 22.34], [6.81, -7.83, 22.19], [11.47, -7.27, 22.32], [1.57, -7.72, 22.04], [2.67, -6.62, 1.05], [4.28, -4.56, 1.31], [2.7, -2.51, 1.18], [4.17, -0.38, 1.16], [5.65, -6.71, 1.18], [7.14, -4.59, 1.16], [5.67, -2.48, 1.14], [7.14, -0.36, 1.26], [8.67, -6.72, 1.1], [10.07, -4.57, 1.25], [8.61, -2.47, 1.18], [10.15, -0.38, 1.2], [11.58, -6.67, 1.18], [13.17, -4.61, 1.29], [11.67, -2.52, 1.11], [13.05, -0.33, 1.27], [14.67, -6.73, 1.19], [1.09, -4.54, 1.32], [14.57, -2.42, 1.14], [1.27, -0.37, 1.26], [2.68, -4.59, 3.34], [4.19, -2.49, 3.32], [2.71, -0.38, 3.31], [4.16, -6.69, 3.31], [5.7, -4.6, 3.34], [7.12, -2.46, 3.31], [5.65, -0.36, 3.31], [7.18, -6.71, 3.29], [8.62, -4.58, 3.29], [10.16, -2.49, 3.27], [8.65, -0.38, 3.32], [10.1, -6.69, 3.31], [11.62, -4.6, 3.31], [13.11, -2.48, 3.31], [11.6, -0.36, 3.31], [13.12, -6.7, 3.29], [14.61, -4.59, 3.37], [1.19, -2.48, 3.32], [14.62, -0.37, 3.3], [1.22, -6.7, 3.32], [2.69, -2.46, 5.47], [4.21, -0.37, 5.41], [2.67, -6.73, 5.45], [4.14, -4.6, 5.42], [5.66, -2.5, 5.46], [7.13, -0.37, 5.42], [5.67, -6.68, 5.45], [7.2, -4.58, 5.44], [8.66, -2.47, 5.4], [10.14, -0.36, 5.43], [8.64, -6.69, 5.44], [10.12, -4.58, 5.39], [11.63, -2.47, 5.4], [13.13, -0.36, 5.38], [11.62, -6.69, 5.39], [13.08, -4.59, 5.44], [14.6, -2.48, 5.43], [1.16, -0.38, 5.39], [14.63, -6.69, 5.42], [1.23, -4.58, 5.45], [2.64, -0.39, 7.54], [4.13, -6.7, 7.51], [2.76, -4.6, 7.7], [4.18, -2.49, 7.55], [5.58, -0.36, 7.64], [7.18, -6.72, 7.54], [5.68, -4.59, 7.56], [7.18, -2.45, 7.48], [8.64, -0.35, 7.52], [10.18, -6.7, 7.52], [8.64, -4.59, 7.63], [10.16, -2.44, 7.48], [11.71, -0.36, 7.49], [13.11, -6.67, 7.46], [11.56, -4.57, 7.52], [13.12, -2.47, 7.56], [14.64, -0.36, 7.57], [1.19, -6.67, 7.55], [14.61, -4.58, 7.5], [1.15, -2.51, 7.51], [2.64, -6.64, 9.85], [4.43, -6.58, 11.99], [2.58, -2.58, 9.67], [4.1, -2.48, 11.6], [5.6, -6.75, 9.6], [7.12, -6.54, 11.49], [5.76, -2.39, 9.6], [10.09, -1.7, 11.61], [8.74, -6.68, 9.7], [10.24, -4.58, 9.81], [7.05, -4.51, 9.69], [10.22, -0.24, 9.42], [11.79, -6.65, 9.76], [13.08, -4.47, 9.45], [11.53, -2.4, 9.76], [13.14, -0.42, 9.68], [14.55, -6.71, 9.66], [0.99, -4.6, 9.62], [14.62, -2.47, 9.79], [7.35, -0.32, 9.66], [1.39, -3.81, 12.86], [7.12, -3.65, 12.98], [12.66, -4.46, 12.66], [4.5, -8.03, 13.1], [10.34, -8.5, 12.68], [0.44, -0.42, 12.8], [2.95, -1.77, 12.92], [8.67, -1.72, 12.84], [13.11, -1.8, 13.15], [6.05, -5.98, 12.86], [10.42, -5.83, 13.09], [-0.01, -6.07, 12.96], [3.69, -0.72, 13.94], [9.23, -0.54, 13.81], [14.1, -0.77, 13.84], [6.47, -4.76, 13.88], [11.46, -4.84, 13.76], [0.85, -4.96, 13.86], [-0.06, -4.13, 14.91], [5.2, -4.14, 14.68], [10.72, -3.51, 14.31], [2.57, -8.36, 14.8], [8.14, -7.88, 14.28], [13.24, -7.91, 14.34], [4.7, -1.53, 14.91], [9.93, -1.15, 15.12], [-0.12, -1.44, 15.13], [7.5, -5.41, 14.96], [12.21, -5.56, 15.0], [1.99, -5.78, 14.71], [0.26, -2.84, 15.83], [5.22, -2.86, 15.68], [10.43, -2.61, 15.63], [2.58, -6.98, 15.64], [7.85, -6.87, 15.55], [12.82, -6.93, 15.57], [1.83, -2.78, 16.22], [6.74, -2.63, 16.21], [11.82, -2.42, 16.43], [4.09, -6.69, 16.15], [9.2, -6.76, 16.41], [14.14, -6.56, 16.4], [4.29, -3.21, 16.94], [9.29, -3.24, 16.59], [14.31, -3.01, 17.18], [6.62, -7.41, 16.45], [11.72, -7.58, 16.57], [1.67, -7.24, 16.95], [2.79, -3.0, 17.49], [7.85, -3.03, 17.32], [12.78, -2.9, 17.63], [5.22, -7.13, 17.23], [10.36, -7.3, 17.4], [0.2, -7.06, 17.58], [2.31, -4.31, 18.3], [7.45, -4.4, 18.09], [12.32, -4.35, 18.13], [4.8, -8.49, 18.01], [9.92, -8.68, 18.08], [14.56, -8.44, 18.18], [2.78, -1.71, 18.47], [7.92, -1.86, 18.43], [12.72, -1.82, 18.84], [5.36, -5.93, 18.31], [10.58, -6.21, 18.58], [0.26, -5.95, 18.74], [3.82, -0.67, 19.15], [8.89, -0.81, 19.18], [13.69, -0.65, 19.38], [6.34, -4.96, 19.15], [11.38, -5.0, 19.25], [1.27, -4.88, 19.39], [0.38, -3.68, 20.0], [5.56, -3.72, 19.83], [10.38, -3.88, 19.84], [2.96, -7.89, 19.78], [8.02, -8.04, 19.81], [12.74, -7.98, 20.07], [4.62, -1.41, 20.34], [9.7, -1.47, 20.4], [-0.21, -1.19, 20.51], [7.0, -5.78, 20.36], [12.3, -5.48, 20.5], [2.08, -5.57, 20.59], [8.68, -2.45, 9.6], [3.88, -0.36, 9.72], [1.3, -0.39, 9.67], [13.43, -5.86, 11.71], [10.42, -6.93, 11.74], [0.85, -7.34, 11.77], [12.96, -2.78, 11.73], [7.26, -2.4, 11.8], [2.71, -4.84, 11.48], [5.62, -0.49, 11.44], [1.31, -2.16, 11.93], [4.51, -4.53, 9.82], [8.7, -4.9, 10.89]]}, "notes_on_the_results": {"doubts": ["For O as an interstitial, at the interface: in r²SCAN, the cell without the defect is magnetic, which may be an artefact.", "For O as an interstitial, at the interface: the final single point at its lowest form is magnetic, which lowers it by 0.09 eV in r²SCAN, and it wasn't relaxed in that state.", "For O as an interstitial, at the interface: the final single point at its highest point along [001] is magnetic, which lowers it by 0.10 eV in r²SCAN, and it wasn't relaxed in that state.", "For O as an interstitial, at the interface: the final single point at its highest point along [1-10] is magnetic, which lowers it by 0.11 eV in r²SCAN, and it wasn't relaxed in that state."]}, "run_times": ["search for forms and paths on the learned potential PET-MAD (235 atoms): 15,677 s on 16 vCPUs (AMD EPYC).", "r²SCAN relaxations of forms, paths and saddles in the DFT code, 51 runs (235 atoms): 118 to 4,790 s each on 16 vCPUs (AMD EPYC, AMD EPYC 9755, Intel Xeon, Intel Xeon 6975P-C, Intel Xeon Platinum 8259CL).", "search for forms and paths on the learned potential PET-MAD, 9 runs (129 to 235 atoms): 5 to 4,060 s each on 8 vCPUs (AMD EPYC, Intel Xeon).", "r²SCAN single point, with a search for lower electronic states, in the DFT code, 17 runs (234 to 235 atoms): 121 to 309 s each on one H100.", "PBEsol stresses of the perfect crystal, for its lattice, in the DFT code (2 atoms): 5 s on 16 vCPUs (AMD EPYC).", "PBEsol single point, with a search for lower electronic states, in the DFT code, 7 runs (129 to 235 atoms): 25 to 40 s each on one H100.", "RPBE stresses of the perfect crystal, for its lattice, in the DFT code (2 atoms): 5 s on 16 vCPUs (AMD EPYC).", "RPBE single point, with a search for lower electronic states, in the DFT code, 7 runs (129 to 235 atoms): 23 to 58 s each on one H100.", "r²SCAN relaxations of forms, paths and saddles in the DFT code, 2 runs (129 atoms): 318 to 940 s each on 8 vCPUs (AMD EPYC 9755, Intel Xeon).", "r²SCAN single point, with a search for lower electronic states, in the DFT code, 3 runs (128 to 129 atoms): 397 to 878 s each on 16 vCPUs (AMD EPYC, AMD EPYC 9755, Intel Xeon 6975P-C).", "PBEsol single point, with a search for lower electronic states, in the DFT code (128 atoms): 121 s on 16 vCPUs (AMD EPYC).", "RPBE single point, with a search for lower electronic states, in the DFT code (128 atoms): 146 s on 16 vCPUs (AMD EPYC)."]}